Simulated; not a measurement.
{"series": "Adsorption of the hydrides of group 15 on a free monolayer of WSe₂", "what_changes": "the element", "about": "These values are gathered from the members' own records, and the series may have further members that aren't given here. A pair of members is compared in the methods that have both. The methods disagree on it if two put it in opposite orders, each by more than any stated margin, and it's otherwise too close to tell if one is within that margin. Signs are counted likewise. A percentage is null where the mean size is within the margin. Agreement between methods doesn't show that they're right.", "quantities": [{"quantity": "adsorption energy, in eV", "methods_and_checks": ["Plane-wave PAW DFT, with one adsorbate in a periodic slab's cell. A learned potential proposed the poses, r²SCAN+rVV10 relaxed the best, and the other functionals took its lowest structure, which they relaxed again on metals and left as it was elsewhere, so another form may be lower in them. Each value is for the lowest structure found in which the adsorbate stays whole, counted from the clean slab and the free adsorbate, and is negative for binding. A member that reacted in every start, or in effect in its lowest structure, is missing. Reactions weren't searched for and no barrier was calculated, so a member with no remark on a lower product may be only metastable too. Members can also differ in their cell, as each one's coverage shows, and unlike surfaces in their slab's thickness and in how fully they're ended."], "members": [{"member": "NH3", "note": "0.7 per nm²; no bond to the surface; its class is unchecked against measurements", "r²SCAN+rVV10": -0.16, "rev-vdW-DF2": -0.15, "RPBE-D3": -0.15, "HSE06-D3": -0.2, "ωB97M-V": -0.18}, {"member": "PH3", "note": "0.7 per nm²; no bond to the surface; its class is unchecked against measurements", "r²SCAN+rVV10": -0.18, "rev-vdW-DF2": -0.18, "RPBE-D3": -0.21, "HSE06-D3": -0.31, "ωB97M-V": -0.22}, {"member": "AsH3", "note": "0.7 per nm²; no bond to the surface; its class is unchecked against measurements", "r²SCAN+rVV10": -0.19, "rev-vdW-DF2": -0.18, "RPBE-D3": -0.25, "HSE06-D3": -0.35, "ωB97M-V": -0.23}], "agreement": {"margin": 0.05, "all methods": {"on_each_member's_sign": {"agree": 3, "disagree": 0}, "on_each_pair's_order": {"agree": 0, "disagree": 0, "too_close_to_tell": 3}}, "rev-vdW-DF2 against r²SCAN+rVV10": {"on_each_member's_sign": {"agree": 3, "disagree": 0}, "on_each_pair's_order": {"agree": 0, "disagree": 0, "too_close_to_tell": 3}, "mean_difference": 0.00667, "mean_absolute_difference_as_percent_of_the_mean_size": 3.8, "mean_absolute_difference_in_changes_between_members_as_percent_of_their_mean_size": null}, "RPBE-D3 against r²SCAN+rVV10": {"on_each_member's_sign": {"agree": 3, "disagree": 0}, "on_each_pair's_order": {"agree": 0, "disagree": 0, "too_close_to_tell": 3}, "mean_difference": -0.0267, "mean_absolute_difference_as_percent_of_the_mean_size": 18.9, "mean_absolute_difference_in_changes_between_members_as_percent_of_their_mean_size": null}, "HSE06-D3 against r²SCAN+rVV10": {"on_each_member's_sign": {"agree": 3, "disagree": 0}, "on_each_pair's_order": {"agree": 0, "disagree": 0, "too_close_to_tell": 3}, "mean_difference": -0.11, "mean_absolute_difference_as_percent_of_the_mean_size": 62.3, "mean_absolute_difference_in_changes_between_members_as_percent_of_their_mean_size": null}, "ωB97M-V against r²SCAN+rVV10": {"on_each_member's_sign": {"agree": 3, "disagree": 0}, "on_each_pair's_order": {"agree": 0, "disagree": 0, "too_close_to_tell": 3}, "mean_difference": -0.0333, "mean_absolute_difference_as_percent_of_the_mean_size": 18.9, "mean_absolute_difference_in_changes_between_members_as_percent_of_their_mean_size": null}}}]}